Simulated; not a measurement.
{"reaction": "Co(CO)2(NO) + HBr → CoHBr(CO)2(NO)", "what": "Oxidative addition in the gas: the metal inserts into the Br–H bond of HBr.", "about": "One reaction of two uncharged molecules in the gas. The first is a precursor for atomic layer or chemical vapour deposition, a fragment of one or the product of its earlier exchanges, and the other a co-reactant, etchant, by-product or radical that it may meet. Such reactions run where doses overlap, and are only analogues of those on a surface. The reaction was listed by rule, so the same pair may react faster in another way, and its molecules may never have been made. Each is taken as a monomer, though some, such as BH3 and many of Al's, dimerise. Formulas show which atoms are joined, and no multiple bonds.", "method": {"program": "PySCF 2.15.1, in Gaussian basis sets with density fitting. Elements beyond Kr have scalar-relativistic core potentials, and lighter ones no relativity.", "search": "The learned potential OrbMol-v2 searched each molecule's shapes, conformers and spins. It sought the path from random guesses with the bonds half made, and by drawing the free molecules together, and followed each saddle down on both sides. Isomers of one complex are taken to interconvert freely.", "structures": "The lowest few forms of each molecule and the lowest path's saddles were relaxed in ωB97X-D3(BJ), in def2-TZVP with def2-SVP on C and H. So were that path's intermediates, and the reactants' complex and the deepest one where the potential binds them by over 34 kJ/mol, in one whole spin. That functional also gave the harmonic vibrations (by finite differences), the dipoles, the Mayer bond orders and the Hirshfeld charges, whose free atoms are spherical, spin-restricted Hartree–Fock ones.", "energies": "Single points on those structures in def2-TZVPD, with no counterpoise correction. ωB97M-V is the main method, and each molecule has the spin that is lowest in it. Open shells are unrestricted, and so is a singlet saddle, pair's complex or molecule with a partly filled d shell, where ωB97X-D3(BJ) finds that lower. Those states were tested for stability only in that functional, from which the others start. The d⁰ molecules of Cr, Ru and Os were tested too, unless a doubt says otherwise, but are taken as open shells only where all four functionals prefer that by 8 kJ/mol or more, since exact exchange favours it. Other singlet molecules are restricted and untested. r²SCAN has no exact exchange, and usually puts barriers too low. Spin–orbit coupling is left out, but for the levels of free O, OH and halogen atoms, which are from separate first-order PBE0 runs in our DFT code.", "thermal_terms": "Ideal gases at 1 bar, of rigid rotors with unscaled harmonic vibrations, each in one conformer. The entropy of modes under about 100 cm⁻¹ is damped by Grimme's formula. All the methods share these terms.", "rates": "Transition-state theory from the free reactants over each saddle, with Eckart's tunnelling. That is in series with their meeting, as hard spheres 5 Å across, and with the products' parting, by detailed balance with such a meeting (or for a single product, with its falling apart at kT/h). They're forward rates, in the limit of high pressure, with any complex in a steady state. An error of 10 kJ/mol changes one eightfold at 300 °C. The shared entropies' error can be tenfold too, and isn't in the spread."}, "known_errors": ["Against measurements on small molecules, ωB97M-V missed three of our five marks. Its reaction enthalpies are off by 7 kJ/mol on average (8%) in 27 cases with no transition metal, which passed, and by 20 (24%) in 14 with one, which missed. Its 16 rates of abstraction are off threefold on average, which passed. Its 12 other rates are off twentyfold, and their changes between like cases by 106%, which missed. The worst are its only two of transition metals: Ti(NMe2)4 with NH3 is ten million times too slow, for no known reason, and Fe(CO)4 with H2, which changes spin, 20,000 times too fast. Its 20 activation energies are off by 7 kJ/mol (42%), which missed. In that order CCSD(T), which lacks that Ti case, is off by 6%, 16%, elevenfold, eightfold and 21%. Four more cases have no calculated rate. Nearly all the rates are of silanes and germanes, and none is of Mo, W, Ru, Rh or Ir, nor of an exchange between centres, a silylation, an addition to an oxo or a transfer of O.", "In 47 random cases with a rate, most of them small, a separate search from other random starts gave one over ten times higher in 1 (2%), by 300,000 times, and over ten times lower in 2.", "DFT refines only the potential's lowest saddle for a stage, unless that fails. "], "molecules": {"Co(CO)2(NO)": {"spin": "singlet", "charges_e": ["Co +0.10"], "dipole_D": 2.13, "symmetry_number": 1}, "HBr": {"spin": "singlet", "reacting_bonds": ["Br–H 1.42 Å, order 0.99"], "charges_e": ["Br -0.10"], "dipole_D": 0.95, "symmetry_number": 1}, "CoHBr(CO)2(NO)": {"spin": "singlet", "other_spins_over_it_kJ_mol": {"triplet": {"ωB97M-V": 30.3, "PW6B95-D3(BJ)": 37.1, "PBE0-D3(BJ)": 43.5, "r²SCAN-D4": 89.4}}, "reacting_bonds": ["Co–Br 2.38 Å, order 0.83", "Co–H 1.46 Å, order 0.80"], "charges_e": ["Co +0.01"], "dipole_D": 3.89, "symmetry_number": 1}}, "the_parted_bond_in_the_product": "Br–H 3.84 Å, order 0.03", "reaction_enthalpy_at_298_K_kJ_mol": {"ωB97M-V": -44.6, "PW6B95-D3(BJ)": -36.5, "PBE0-D3(BJ)": -38.0, "r²SCAN-D4": -65.3, "range": "28.8 kJ/mol, 62% of their mean size", "signs": "agree"}, "of_which_zero_point_kJ_mol": 10.0, "reaction_entropy_at_298_K_J_mol_K": -150.8, "ωB97M-V_reaction_free_energy_at_1_bar_kJ_mol": {"100 °C": 12.1, "200 °C": 27.9, "300 °C": 43.7, "400 °C": 59.4}, "paths": [{"whole_spin": "singlet", "tries": 64, "path": "The lowest found. A lower one may exist.", "stages": [{"saddle_between": "the reactants' complex and the product, by descents in DFT", "imaginary_mode_cm-1": "572i", "enthalpy_over_the_free_reactants_at_298_K_kJ_mol": {"ωB97M-V": -8.7, "PW6B95-D3(BJ)": -9.6, "PBE0-D3(BJ)": -18.2, "r²SCAN-D4": -51.8, "range": "43.1 kJ/mol, 195% of their mean size", "signs": "agree"}, "of_which_zero_point_kJ_mol": 2.7, "entropy_at_298_K_J_mol_K": -144.7, "parting": ["Br–H 1.85 Å, order 0.31"], "forming": ["Co–Br 2.41 Å, order 0.70", "Co–H 1.50 Å, order 0.56"], "charge_on_the_first_reactants_atoms_e": 0.14, "spin_on_them": -0.06, "structure_Å": "Co 0.00 0.00 0.00; C 1.16 0.52 -1.39; O 1.88 0.86 -2.20; C 1.00 -1.28 0.85; O 1.59 -2.08 1.40; N -1.49 -0.58 -0.59; O -2.37 -1.25 -0.90; Br 0.17 1.99 1.36; H -0.54 0.28 1.37"}], "lowest_complexes_found": [{"what": "the reactants' complex", "enthalpy_over_the_free_reactants_at_298_K_kJ_mol": {"ωB97M-V": -35.4, "PW6B95-D3(BJ)": -34.3, "PBE0-D3(BJ)": -38.7, "r²SCAN-D4": -48.2, "range": "13.9 kJ/mol, 36% of their mean size", "signs": "agree"}, "entropy_at_298_K_J_mol_K": -124.6, "parting": ["Br–H 1.42 Å, order 0.96"], "forming": ["Co–Br 2.57 Å, order 0.34", "Co–H 3.22 Å, order 0.00"], "charge_on_the_first_reactants_atoms_e": -0.21, "spin_on_them": -0.02}]}], "rates": {"°C": [100, 200, 300, 400], "log10_rate_constant_cm3_per_molecule_and_s": {"ωB97M-V": [-12.8, -12.9, -13.0, -13.0], "PW6B95-D3(BJ)": [-12.7, -12.8, -12.9, -13.0], "PBE0-D3(BJ)": [-11.5, -11.9, -12.1, -12.3], "r²SCAN-D4": [-9.5, -9.5, -9.6, -9.9], "range": [3.3, 3.4, 3.4, 3.1]}, "ωB97M-V_log10_chance_per_collision": [-3.3, -3.5, -3.6, -3.6], "ωB97M-V_limited_at_300_°C_by": "a saddle", "ωB97M-V_tunnelling_factor_at_the_highest_saddle": [1.0, 1.0, 1.0, 1.0]}, "doubts": ["A single product has to lose its energy in collisions, so at a reactor's low pressure the rate can be far lower, or the product may fall apart in another way.", "Some of these results are doubtful; see the notes after them."], "notes_on_the_results": {"doubts": ["Co(CO)2(NO) mixes spins (⟨S²⟩ is 1.15 in ωB97M-V, for 0), so one determinant describes it poorly, and nothing was projected out.", "CoHBr(CO)2(NO) mixes spins (⟨S²⟩ is 0.47 in ωB97M-V, for 0), so one determinant describes it poorly, and nothing was projected out.", "The singlet saddle mixes spins (⟨S²⟩ is 0.69 in ωB97M-V, for 0), so one determinant describes it poorly, and nothing was projected out.", "A complex mixes spins (⟨S²⟩ is 1.09 in ωB97M-V, for 0), so one determinant describes it poorly, and nothing was projected out.", "Its highest saddle lies below the free reactants in electronic energy, where transition-state theory overstates the rate.", "The product's values are for its lowest isomer, whose new ligands are 176° apart. The path may end in a higher isomer that has them side by side, and no way between the two was sought."]}, "run_times": ["search over shapes, conformers and spins, with the learned potential OrbMol-v2, 3 runs (2 to 9 atoms): 14 to 40 s each on 4 vCPUs (AMD EPYC, Intel Xeon).", "ωB97X-D3(BJ) relaxations and vibrations, and single points in four functionals, in PySCF, 2 runs (7 to 9 atoms): 917 to 2,946 s each on 16 vCPUs (AMD EPYC, Intel Xeon).", "ωB97X-D3(BJ) relaxations and vibrations, and single points in four functionals, in PySCF (2 atoms): 10 s on 4 vCPUs (AMD EPYC).", "search for a reaction's path, with the learned potential OrbMol-v2 (9 atoms): 178 s on 16 vCPUs (AMD EPYC).", "ωB97X-D3(BJ) single points along a path, and a saddle search from its top, in PySCF (9 atoms): 7,926 s on 8 vCPUs (AMD EPYC).", "ωB97X-D3(BJ) relaxation of a complex, its vibrations, and single points in four functionals, in PySCF (9 atoms): 2,188 s on 8 vCPUs (AMD EPYC)."]}